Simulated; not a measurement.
{"property": "energy of slip along a plane", "host": "MgO", "host_structure": "rock-salt", "slip": "slip by 1/2[1 1 0] on (0 0 1)", "series": ["The slip by 1/2[1 1 0] on (0 0 1) in rock-salt crystals", "Slip in rock-salt MgO"], "definition": "It's the generalised stacking-fault energy: the excess over the perfect crystal, for each unit of area, as the crystal above a plane slips on that below. Its highest value is the unstable fault energy, and isn't a dislocation's Peierls barrier. On the straight path the atoms and the cell relax only along the normal. Its second half mirrors its first. No atom relaxes along the vector, and the plane keeps its smallest cell, so a lower route may exist. Where the plane has unlike gaps between its layers of atoms, the curve is for one of them, which the structure shows.", "method": "r²SCAN, with plane waves and PAW, in a leaning periodic cell of 20 atoms with no vacuum, and one slip plane in its 21 Å. The learned potential PET-MAD mapped 121 shifts, up to 1.0 Å to either side of the straight path. It found no route over 4% lower, and r²SCAN's top fell by under 2% when it was shaken and freed sideways. The plane waves faded out smoothly about a cutoff of 540 eV, with Gaussian smearing of 0.05 eV, and energies are taken to zero width. It was relaxed on 9×9×1 (generalised) k-points, and its energy is on 15×15×1 (generalised). The DFT code's search for lower electronic states ran on each final structure, and included magnetic ones. HSE06, PBEsol and LDA repeated the highest points as single points on r²SCAN's structures, at 510, 510 and 510 eV. The structures were scaled by 1.003 for PBEsol and 0.990 for LDA, which brings the pure host to that functional's own volume. HSE06 took the coarser mesh, and its energies add r²SCAN's change from that to the finer one. There is no spin–orbit coupling, and no vibration or temperature. Neighbours are listed out to 2.56 Å, or to 1.22 times the nearest one's distance if that is more.", "known_errors": "The energy of slip hasn't been checked against measurements. Cells half as long again moved six curves' tops by 0.3% on average. A search on a wider grid, with about four times the points, found no lower unbroken path for any of 20 curves drawn at random.", "geometry_r2SCAN": {"vector_in_the_printed_cells_ang": [0.0, 2.973, 0.0], "its_length_ang": 2.973, "gap_between_the_atomic_planes_ang": 2.102}, "straight_path": {"highest_energy_mJ_per_m2": {"r2SCAN": 2037, "HSE06": 1963, "PBEsol": 1922, "LDA": 2112}, "agreement": "The methods agree on the sign. They span 190, or 9% of their mean size.", "its_share_of_the_vector": 0.5, "steepest_slope_r2SCAN_GPa": 27.63, "curve_r2SCAN": {"share_of_the_vector": [0.1, 0.2, 0.3, 0.4, 0.5], "energy_mJ_per_m2": [296, 1036, 1725, 1988, 2037], "restoring_stress_GPa": [19.17, 27.63, 15.91, 3.94, 0.0], "expansion_along_the_normal_ang": [0.02, 0.14, 0.48, 0.94, 1.12], "gap_on_the_mesh_eV": [5.8, 5.47, 4.93, 4.47, 4.32], "shortest_distance_across_the_plane_ang": ["Mg–O 2.15", "Mg–O 2.32", "O–Mg 2.73", "Mg–O 3.26", "O–O 3.51"]}, "at_the_highest_point_r2SCAN": {"on_the_coarser_mesh_mJ_per_m2": 2037, "nearest_inequivalent_atoms": [{"element": "O", "height_ang": 1.57, "neighbours_ang": "4 Mg at 2.102, 1 Mg at 2.120", "bader_charge_e": -1.74}, {"element": "Mg", "height_ang": 1.61, "neighbours_ang": "1 O at 2.086, 4 O at 2.102", "bader_charge_e": 1.74}, {"element": "Mg", "height_ang": 3.69, "neighbours_ang": "5 O at 2.103, 1 O at 2.120", "bader_charge_e": 1.74}, {"element": "O", "height_ang": 3.69, "neighbours_ang": "1 Mg at 2.086, 5 Mg at 2.102", "bader_charge_e": -1.74}], "cell_ang": [[2.973, 0.0, 0.0], [0.0, 2.973, 0.0], [0.0, -1.486, 22.136]], "atoms_ang": ["Mg 1.486 1.486 0.505", "O 0.000 0.000 0.505", "Mg 0.000 0.000 2.607", "O 1.486 1.486 2.607", "Mg 1.486 1.486 4.709", "O 0.000 0.000 4.710", "Mg 0.000 0.000 6.814", "O 1.486 1.486 6.809", "Mg 1.486 1.486 8.895", "O 0.000 0.000 8.934", "Mg 0.000 1.486 12.149", "O 1.486 0.000 12.110", "Mg 1.486 0.000 14.230", "O 0.000 1.486 14.235", "Mg 0.000 1.486 16.336", "O 1.486 0.000 16.335", "Mg 1.486 0.000 18.437", "O 0.000 1.486 18.437", "Mg 0.000 1.486 20.539", "O 1.486 0.000 20.539"]}}, "perfect_crystal_r2SCAN": {"space_group": "Fm-3m (225)", "unstrained_cell_to_which_the_indices_refer": {"a_ang": 4.204, "b_ang": 4.204, "c_ang": 4.204, "alpha": 90.0, "beta": 90.0, "gamma": 90.0}, "bulk_modulus_at_fixed_shape_and_sites_GPa": 167, "unstrained_gap_eV": 5.69, "atoms": [{"element": "Mg", "neighbours_ang": "6 O at 2.102", "bader_charge_e": 1.74}, {"element": "O", "neighbours_ang": "6 Mg at 2.102", "bader_charge_e": -1.74}]}, "run_times": ["r²SCAN relaxation of the perfect crystal, in the DFT code (2 atoms): 7 s on 8 vCPUs (AMD EPYC).", "a search of paths of slip on the learned potential PET-MAD (12 atoms): 44 s on 16 vCPUs (AMD EPYC).", "r²SCAN single points of the perfect crystal, in the DFT code (20 atoms): 25 s on 8 vCPUs (Intel Xeon).", "r²SCAN relaxations and single points along a slip, in the DFT code, 2 runs (20 atoms): 169 to 396 s each on 16 vCPUs (AMD EPYC 9755).", "HSE06 single points on r²SCAN's structures, in the DFT code (20 atoms): 286 s on 16 vCPUs (AMD EPYC 9755).", "PBEsol search for the perfect crystal's volume, in the DFT code (2 atoms): 7 s on 8 vCPUs (AMD EPYC 9755).", "PBEsol single points on r²SCAN's structures, in the DFT code (20 atoms): 71 s on 16 vCPUs (Intel Xeon).", "LDA search for the perfect crystal's volume, in the DFT code (2 atoms): 5 s on 8 vCPUs (AMD EPYC 9755).", "LDA single points on r²SCAN's structures, in the DFT code (20 atoms): 45 s on 16 vCPUs (AMD EPYC 9755)."]}